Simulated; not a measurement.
{"reaction": "MoBr4 + Si2H6 → MoHBr3 + SiH3SiH2Br", "what": "Exchange of ligands in the gas: Br on Mo changes places with H on the Si of Si2H6.", "about": "One reaction of two uncharged molecules in the gas. The first is a precursor for atomic layer or chemical vapour deposition, a fragment of one or the product of its earlier exchanges, and the other a co-reactant, etchant, by-product or radical that it may meet. Such reactions run where doses overlap, and are only analogues of those on a surface. The reaction was listed by rule, so the same pair may react faster in another way, and its molecules may never have been made. Each is taken as a monomer, though some, such as BH3 and many of Al's, dimerise. Formulas show which atoms are joined, and no multiple bonds.", "method": {"program": "PySCF 2.15.1, in Gaussian basis sets with density fitting. Elements beyond Kr have scalar-relativistic core potentials, and lighter ones no relativity.", "search": "The learned potential OrbMol-v2 searched each molecule's shapes, conformers and spins. It sought the path from random guesses with the bonds half made, and by drawing the free molecules together, and followed each saddle down on both sides. Isomers of one complex are taken to interconvert freely.", "structures": "The lowest few forms of each molecule and the lowest path's saddles were relaxed in ωB97X-D3(BJ), in def2-TZVP with def2-SVP on C and H. So were that path's intermediates, and the reactants' complex and the deepest one where the potential binds them by over 34 kJ/mol, in one whole spin. That functional also gave the harmonic vibrations (by finite differences), the dipoles, the Mayer bond orders and the Hirshfeld charges, whose free atoms are spherical, spin-restricted Hartree–Fock ones.", "energies": "Single points on those structures in def2-TZVPD, with no counterpoise correction. ωB97M-V is the main method, and each molecule has the spin that is lowest in it. Open shells are unrestricted, and so is a singlet saddle, pair's complex or molecule with a partly filled d shell, where ωB97X-D3(BJ) finds that lower. Those states were tested for stability only in that functional, from which the others start. The d⁰ molecules of Cr, Ru and Os were tested too, unless a doubt says otherwise, but are taken as open shells only where all four functionals prefer that by 8 kJ/mol or more, since exact exchange favours it. Other singlet molecules are restricted and untested. r²SCAN has no exact exchange, and usually puts barriers too low. Spin–orbit coupling is left out, but for the levels of free O, OH and halogen atoms, which are from separate first-order PBE0 runs in our DFT code.", "CCSD(T)": "On restricted Hartree–Fock orbitals with a frozen core, in def2-TZVPP, plus MP2's change on going to def2-QZVPP. It isn't extrapolated to a complete basis. Transition metals' outer s and p shells, and the d shells of Ga to Br and In to I, are correlated in these valence bases with no counterpoise correction, which overbinds their saddles and complexes (by up to 26 kJ/mol, or 39%, in a few tests in MP2).", "thermal_terms": "Ideal gases at 1 bar, of rigid rotors with unscaled harmonic vibrations, each in one conformer. The entropy of modes under about 100 cm⁻¹ is damped by Grimme's formula. All the methods share these terms.", "rates": "Transition-state theory from the free reactants over each saddle, with Eckart's tunnelling. That is in series with their meeting, as hard spheres 5 Å across, and with the products' parting, by detailed balance with such a meeting (or for a single product, with its falling apart at kT/h). They're forward rates, in the limit of high pressure, with any complex in a steady state. An error of 10 kJ/mol changes one eightfold at 300 °C. The shared entropies' error can be tenfold too, and isn't in the spread."}, "known_errors": ["Against measurements on small molecules, ωB97M-V missed three of our five marks. Its reaction enthalpies are off by 7 kJ/mol on average (8%) in 27 cases with no transition metal, which passed, and by 20 (24%) in 14 with one, which missed. Its 16 rates of abstraction are off threefold on average, which passed. Its 12 other rates are off twentyfold, and their changes between like cases by 106%, which missed. The worst are its only two of transition metals: Ti(NMe2)4 with NH3 is ten million times too slow, for no known reason, and Fe(CO)4 with H2, which changes spin, 20,000 times too fast. Its 20 activation energies are off by 7 kJ/mol (42%), which missed. In that order CCSD(T), which lacks that Ti case, is off by 6%, 16%, elevenfold, eightfold and 21%. Four more cases have no calculated rate. Nearly all the rates are of silanes and germanes, and none is of Mo, W, Ru, Rh or Ir, nor of an exchange between centres, a silylation, an addition to an oxo or a transfer of O.", "In 47 random cases with a rate, most of them small, a separate search from other random starts gave one over ten times higher in 1 (2%), by 300,000 times, and over ten times lower in 2.", "DFT refines only the potential's lowest saddle for a stage, unless that fails. "], "molecules": {"MoBr4": {"spin": "triplet", "other_spins_over_it_kJ_mol": {"singlet, as one determinant that mixes spins (⟨S²⟩ is 1.00 in ωB97M-V), so the pure spin's gap can be twice this": {"ωB97M-V": 33.7, "PW6B95-D3(BJ)": 31.6, "PBE0-D3(BJ)": 34.6, "r²SCAN-D4": 41.5}}, "reacting_bonds": ["Mo–Br 2.36 Å, order 1.17"], "charges_e": ["Mo +0.49"], "dipole_D": 0.0, "symmetry_number": 12}, "Si2H6": {"spin": "singlet", "reacting_bonds": ["Si–H 1.49 Å, order 0.95"], "charges_e": ["Si +0.20"], "dipole_D": 0.0, "symmetry_number": 6}, "MoHBr3": {"spin": "triplet", "other_spins_over_it_kJ_mol": {"singlet, as one determinant that mixes spins (⟨S²⟩ is 1.00 in ωB97M-V), so the pure spin's gap can be twice this": {"ωB97M-V": 38.4, "PW6B95-D3(BJ)": 34.5, "PBE0-D3(BJ)": 37.4, "r²SCAN-D4": 42.3}}, "reacting_bonds": ["Mo–H 1.65 Å, order 0.97"], "charges_e": ["Mo +0.47"], "dipole_D": 0.32, "symmetry_number": 3}, "SiH3SiH2Br": {"spin": "singlet", "reacting_bonds": ["Si–Br 2.23 Å, order 1.11"], "charges_e": ["Si +0.22"], "dipole_D": 1.51, "symmetry_number": 1}}, "reaction_enthalpy_at_298_K_kJ_mol": {"ωB97M-V": 24.9, "PW6B95-D3(BJ)": 39.6, "PBE0-D3(BJ)": 35.1, "r²SCAN-D4": 41.1, "CCSD(T)": 33.6, "range": "16.2 kJ/mol, 46% of their mean size", "signs": "agree"}, "of_which_zero_point_kJ_mol": -0.4, "reaction_entropy_at_298_K_J_mol_K": 34.2, "ωB97M-V_reaction_free_energy_at_1_bar_kJ_mol": {"100 °C": 11.8, "200 °C": 7.7, "300 °C": 3.6, "400 °C": -0.7}, "paths": [{"whole_spin": "triplet", "tries": 192, "path": "The lowest found. A lower one may exist.", "stages": [{"saddle_between": "the reactants' complex and the products' complex, by descents in DFT", "imaginary_mode_cm-1": "186i", "enthalpy_over_the_free_reactants_at_298_K_kJ_mol": {"ωB97M-V": 91.7, "PW6B95-D3(BJ)": 79.8, "PBE0-D3(BJ)": 79.0, "r²SCAN-D4": 91.8, "range": "12.8 kJ/mol, 15% of their mean size", "signs": "agree"}, "of_which_zero_point_kJ_mol": 4.9, "entropy_at_298_K_J_mol_K": -152.1, "parting": ["Mo–Br 2.59 Å, order 0.71", "Si–H 1.77 Å, order 0.32"], "forming": ["Mo–H 1.71 Å, order 0.60", "Si–Br 2.60 Å, order 0.48"], "other_bonds_between_the_two": ["Mo–Si 2.82 Å, order 0.38"], "charge_on_the_first_reactants_atoms_e": 0.02, "spin_on_them": 1.95, "structure_Å": "Mo 0.00 0.00 0.00; Br -1.91 -0.78 -1.19; Br -1.25 2.20 0.56; Br 0.21 -0.27 2.35; Br 1.63 -1.51 -0.87; Si -0.38 2.06 -1.89; H 0.81 1.22 -0.88; H 0.42 3.29 -1.73; H 0.28 1.23 -2.95; Si -2.58 2.35 -2.62; H -2.71 3.78 -3.01; H -3.59 2.03 -1.59; H -2.79 1.51 -3.83"}], "lowest_complexes_found": [{"what": "the reactants' complex", "enthalpy_over_the_free_reactants_at_298_K_kJ_mol": {"ωB97M-V": -11.1, "PW6B95-D3(BJ)": -16.7, "PBE0-D3(BJ)": -15.3, "r²SCAN-D4": -3.0, "range": "13.7 kJ/mol, 119% of their mean size", "signs": "agree"}, "entropy_at_298_K_J_mol_K": -141.8, "parting": ["Mo–Br 2.39 Å, order 1.10", "Si–H 1.51 Å, order 0.66"], "forming": ["Mo–H 1.96 Å, order 0.25", "Si–Br 3.37 Å, order 0.03"], "other_bonds_between_the_two": ["Mo–Si 3.17 Å, order 0.19"], "charge_on_the_first_reactants_atoms_e": -0.01, "spin_on_them": 1.97}]}], "rates": {"°C": [100, 200, 300, 400], "log10_rate_constant_cm3_per_molecule_and_s": {"ωB97M-V": [-27.2, -24.4, -22.5, -21.2], "PW6B95-D3(BJ)": [-25.6, -23.1, -21.4, -20.2], "PBE0-D3(BJ)": [-25.5, -23.0, -21.3, -20.2], "r²SCAN-D4": [-27.3, -24.4, -22.5, -21.2], "range": [1.8, 1.4, 1.2, 1.0]}, "ωB97M-V_log10_chance_per_collision": [-17.7, -14.9, -13.1, -11.8], "ωB97M-V_limited_at_300_°C_by": "a saddle", "ωB97M-V_tunnelling_factor_at_the_highest_saddle": [1.0, 1.0, 1.0, 1.0]}, "run_times": ["search over shapes, conformers and spins, with the learned potential OrbMol-v2, 4 runs (5 to 8 atoms): 14 to 18 s each on 4 vCPUs (AMD EPYC, Intel Xeon).", "ωB97X-D3(BJ) relaxations and vibrations, and single points in four functionals, in PySCF, 2 runs (5 atoms): 2,593 to 6,673 s each on 16 vCPUs (AMD EPYC, Intel Xeon).", "ωB97X-D3(BJ) relaxations and vibrations, and single points in four functionals, in PySCF, 2 runs (8 atoms): 60 to 182 s each on 4 vCPUs (AMD EPYC).", "search for a reaction's path, with the learned potential OrbMol-v2, 2 runs (13 atoms): 198 to 411 s each on 16 vCPUs (AMD EPYC, Intel Xeon).", "ωB97X-D3(BJ) saddle search and vibrations, and single points in four functionals, in PySCF (13 atoms): 7,885 s on 16 vCPUs (AMD EPYC).", "ωB97X-D3(BJ) relaxation of a complex, its vibrations, and single points in four functionals, in PySCF (13 atoms): 3,680 s on 16 vCPUs (AMD EPYC).", "CCSD(T) in a triple-zeta basis, and MP2 in that and a quadruple-zeta one, in PySCF (5 atoms): 3,244 s on 32 vCPUs (Intel Xeon).", "CCSD(T) in a triple-zeta basis, and MP2 in that and a quadruple-zeta one, in PySCF (8 atoms): 59 s on 4 vCPUs (AMD EPYC).", "CCSD(T) in a triple-zeta basis, and MP2 in that and a quadruple-zeta one, in PySCF (5 atoms): 2,844 s on 16 vCPUs (Intel Xeon).", "CCSD(T) in a triple-zeta basis, and MP2 in that and a quadruple-zeta one, in PySCF (8 atoms): 141 s on 8 vCPUs (Intel Xeon)."]}